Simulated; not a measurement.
{"formula": "Ti2Ir5Pt", "space_group": "Pbam", "property": "orbital make-up of the electronic states", "method": {"name": "r²SCAN, with Löwdin's projections of the states", "program": "our DFT code", "known_error": "In our tests on 61 crystals, our DFT code and VASP agreed within 0.05 eV on a centre and 1 point on a share nine times in ten, but another choice of orbitals often changes a share by 10 to 60% of itself, and typically moves a centre by 0.1 eV, or by 0.3 for an early metal's d and 0.7 for a metal's p."}, "notes": ["Our DFT code projects the states on free atoms' orbitals, made orthogonal by Löwdin's method, and our own script averages over energy, so counts and shares are approximate.", "A shell's centre is the mean energy of the middle 80% of its filled states, over all its element's atoms, and its marks are the means around their 10% and 90% points. Its count includes its share of the bonds, so a formally empty shell has one too.", "Energies are from the Fermi level, and states are counted down to −12 eV, or −17 for Ti 3d. A shell may have gaps between its marks, so its centre is a mean and needn't be a level. Weight in a distant band can pull a mark far out, and the centre too.", "Densities of states are of both spins, and are converged to about 5%, except beside narrow peaks and in dips. Those at the Fermi level are averaged over about 0.1 eV, so beside a steep edge they take in its tail.", "The rest of the states lies in shells that aren't named, such as most elements' outer s, or in no orbital, as between the atoms. Most metals' empty p shells aren't projected on, so their neighbours' counts and shares take in part of that weight.", "These states are calculated without spin–orbit coupling, which would split Ir 5d and Pt 5d."], "structure": {"cell": {"a": 5.451, "b": 10.911, "c": 3.867}, "sites": [["Ti", "4g", 0.2437, 0.1277, 0], ["Ir", "2b", 0, 0, 0.5], ["Ir", "4g", 0.2504, 0.3737, 0], ["Ir", "4h", 0.0008, 0.7518, 0.5], ["Pt", "2d", 0, 0.5, 0.5]], "relaxed_in": "r²SCAN", "starting_structure": "a guess, made by putting other elements into another crystal's structure, and relaxing or resizing it with learned potentials"}, "values": {"filled_shells": {"Ti 3d": {"electrons_per_atom": 2.8, "centre_eV": -2.69, "lower_mark_eV": -5.9, "upper_mark_eV": -0.5}, "Ir 5d": {"electrons_per_atom": 7.9, "centre_eV": -3.31, "lower_mark_eV": -5.9, "upper_mark_eV": -0.9}, "Pt 5d": {"electrons_per_atom": 8.8, "centre_eV": -4.15, "lower_mark_eV": -6.2, "upper_mark_eV": -1.5}}, "states_at_the_fermi_level_per_eV_per_atom": 0.48, "mean_states_per_eV_per_atom_in_ranges_from_the_fermi_level": {"−1.5 to 0 eV": 1.02, "−0.3 to 0 eV": 0.64, "0 to 0.3 eV": 0.4, "0 to 1.5 eV": 0.42}, "shares_at_the_fermi_level_percent": {"Ir 5d": 64, "Ti 3d": 14, "Pt 5d": 7, "the rest": 14}, "states_at_the_fermi_level_per_eV_per_atom_of_its_element": {"Ti 3d": 0.27, "Ir 5d": 0.5, "Pt 5d": 0.27}}, "ground_state": {"method": "r²SCAN", "program": "our DFT code", "energy_above_hull_meV_per_atom": 0, "magnetic_order": "none"}, "notes_on_the_results": {"notes": ["Within 1.5 eV of the Fermi level the density of states, per eV and atom and averaged over about 0.1 eV, is highest (1.48) at −1.35 eV. Within 1.5 eV of the Fermi level it is lowest (0.28) at +0.35 eV."]}, "run_times": {"this_property": ["Our DFT code, r²SCAN single point with density of states (16 atoms, 252 k-points, 1,224-point k-mesh for the density of states): 51 s on 16 vCPUs (AMD EPYC)."]}}